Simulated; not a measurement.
{"film": "amorphous InGaZnO₄", "defect": "an added N₂ molecule", "series": "N₂ molecules in amorphous InGaZnO₄, from site to site", "method": "Plane-wave PAW DFT in our DFT code, at the one k-point (¼, ¼, ¼) and at the film's own fixed lattice. r²SCAN found the structures, with the middle of a smooth cutoff at 330 eV in the searches and then at 540 eV. HSE06, DD-PBE0 and HISS are single points at those structures, at 510 eV. DD-PBE0 has 1/ε∞ = 0.276 of exact exchange, by the film's calculated ε∞, and HISS is a double range-separated hybrid. An even number of electrons was relaxed without spin, and then tested for a lower magnetic state in r²SCAN, but not in the hybrids. \"HSE06, relaxed\" is no single point, but has each structure converged again in HSE06. At each charge DFT relaxed starting structures about the site. Where a first round of those gave a form of the wanted sort, with an even number of electrons, a learned potential proposed more. The lowest form of that sort was taken, which needn't be the lowest in the cell. Where hops were searched, it then settled, step by step, into any lower minimum that it reaches with its charge kept, either over less than 0.2 eV or, if that minimum is no hop away, by a way no higher than its lowest hop. The film wasn't annealed about it. Only whole, neutral N₂ was searched. The first starts lay within about 3.5 Å of the chosen O, and were followed wherever they relaxed to. No dispersion correction was added, which would lower a molecule's energy in the film. Its turning and rattling are treated as harmonic vibrations, which is crude in a wide void. A hop moves the defect by over 1.5 Å, or changes which anions are bonded to each other. It keeps its charge all the way, and in r²SCAN has a barrier back of at least 0.15 eV. Ways on which the charge leaves for a band weren't aimed at, and don't count. A hop may only cross the void that it's in, and leaving that can take several times as much, so the lowest doesn't show how mobile it is. It starts beside its cell's widest void, so the barriers to leaving that are probably higher than those between narrower places. A hop's barrier is r²SCAN's highest saddle over the start, with no zero-point energy or correction for images. Where it has several, those within 0.1 eV of that one were tested too, and some lower ones, as where its prefactor is large. Its rate adds the waiting time over any of them that lengthens the wait by a quarter or more in some method. An untested one may still be the slowest. A rate is along that one way, and counts no time in any minimum but the start. A hop's end may fall further. A single hop may be undone, so these aren't the activation energies of diffusion. Climbing-image nudged elastic bands (NEBs) ran towards the likeliest neighbouring minima. A saddle was sought at each hump, and any that converged was relaxed down both sides, until saddles, or NEBs with no hump, joined the two ends, or a few rounds had run. The lowest hops found are given, with each sort of end in turn. Rates are from harmonic transition-state theory with quantum modes and no thermal expansion, times Skodje and Truhlar's tunnelling factor for a parabolic barrier. A prefactor is one saddle's rate divided by exp(−barrier/kT), so it includes the zero-point energy, which the barrier leaves out. Every method's rate has r²SCAN's prefactor, in which any other mode within 15 cm⁻¹ of zero counts as 15. The modes are the whole cell's, at the lower cutoff. Structures and charges are r²SCAN's. A way that was still unjoined after a few rounds of NEBs was dropped, unless those put it under every joined hop, in which case more were run. In, Ga and Zn count as bonded to O, F or N within 2.65, 2.35 and 2.5 Å, and to Cl within 0.35 more. Two anions are bonded within 2.1 Å, or 2.3 with Cl. A metal's count of O leaves out an added O₂. Its bond to O is broken or made if it passes that length by 0.15 Å on both sides.", "film's_making": "The film is modelled by 8 cubic, periodic and stoichiometric cells of 168 atoms, with no surface and no hydrogen of their own. A learned potential cooled each from a melt, at 10 K/ps from 1,900 to 700 K, at no pressure. r²SCAN relaxed the cells to zero pressure, though a cube keeps a shear stress of about 1 GPa, and aged them: it put a vacancy (neutral, and +2) or a proton at each O, or a hydride beside each metal atom, relaxed, undid that and relaxed again, and kept any form that was over 0.04 eV lower with no O–O or metal–metal bond. A wider search can still find lower ones. A sputtered or ALD film isn't made so, and its structure may differ.", "known_errors": "At 14 sites of seven such defects in two compositions, r²SCAN's search was repeated with about twice the starts and paths. Two, of F and Cl in an O's place, found lower starts and hadn't ended. Of the others' 14 lowest barriers, eight stayed within 0.05 eV, and six fell, by 3 to 23%, so a lower hop is often missed. Converged again in cells four times as large, in r²SCAN at the lower cutoff, 13 barriers moved by 0.06 eV (root mean square; 4% of their mean), and one of them by about 20%. Another, which moves 26 atoms, didn't converge there. At the same structures, 94 r²SCAN barriers, none of them O₂'s, differed in VASP by 0.05 eV (root mean square; 4% of their mean), and the oxide ion's by 9%. Against the RPA at the same structures, 131 barriers of F, Cl, N₂ and the oxide ion differed by 8% in r²SCAN, 4% in HSE06, 5% in DD-PBE0 and 14% in HISS (root mean squares, over their mean of 1.3 eV). These defects' prefactors weren't tested, and nor was the harmonic approximation.", "lab_check": "We know of no measured barrier or rate that is surely this defect's, so these values are unchecked.", "cell": {"atoms": "In24 Ga24 Zn24 O96", "side_Å": 12.84, "film's_density_g/cm³": 5.84}, "site": "cell 5, site 86, an O that was chosen beside its cell's widest void", "charges": [{"charge": "0", "start": {"it_is": "an N₂ molecule", "bonds": ["N–N at 1.099 Å"], "its_anions": [{"atom": "N", "its_metals_(and_how_many_O_each_has)": "In at 2.54 Å (6 O)", "Bader_charge_e": -0.13}, {"atom": "N", "its_metals_(and_how_many_O_each_has)": "none", "Bader_charge_e": -0.01}]}, "search": "12 relaxations at neighbouring places, 11 NEBs and 11 saddles, some of which may be the same", "hops": [{"hop": "N₂ moves to another place", "its_move_Å": 3.27, "saddles_on_the_way": 2, "film's_change": {"furthest_move": "N by 3.82 Å", "move_over_0.5_Å": "2 N"}, "saddle": {"its_unstable_mode_moves_most": "N", "bonds": ["N–N at 1.104 Å"], "its_anions": [{"atom": "N", "its_metals_(and_how_many_O_each_has)": "none", "Bader_charge_e": -0.01}, {"atom": "N", "its_metals_(and_how_many_O_each_has)": "Zn at 2.33 Å (4 O), In at 2.49 Å (6 O)", "Bader_charge_e": -0.13}], "atoms_within_3.5_Å_of_the_moving_N_xyz": "N 0.00 0.00 0.00; N -0.94 -0.35 0.46; Zn -0.14 -1.19 -1.99; In 1.24 -1.63 1.41; O -1.71 0.12 -1.83; O 0.72 -2.36 -0.52; O 0.22 0.09 2.58; Ga -0.23 1.78 1.97; Ga -1.66 1.93 -1.07; O -1.80 2.02 0.87; O -0.16 2.93 -1.26; O 1.66 -0.85 -2.62; O 1.19 2.77 1.41; Ga -3.15 -0.90 -1.16", "imaginary_wavenumber_cm⁻¹": 133}, "end": {"it_is": "an N₂ molecule", "bonds": ["N–N at 1.099 Å"], "its_anions": [{"atom": "N", "its_metals_(and_how_many_O_each_has)": "In at 2.61 Å (6 O)", "Bader_charge_e": -0.1}, {"atom": "N", "its_metals_(and_how_many_O_each_has)": "Zn at 2.33 Å (4 O)", "Bader_charge_e": -0.09}]}, "end_over_the_start_eV": {"r²SCAN": 1.24, "HSE06": 1.3, "DD-PBE0": 1.32, "HISS": 1.44}, "barrier_eV": {"r²SCAN": 1.85, "HSE06": 1.92, "DD-PBE0": 1.95, "HISS": 2.12, "HSE06, relaxed": 1.91}, "barrier's_range_across_methods": {"eV": 0.26, "percent_of_their_mean": 13}, "zero-point_change_eV": -0.03, "rates": {"100 °C": {"prefactor_THz": 4.4, "log10_of_the_rate_per_second": {"r²SCAN": -12.4, "HSE06": -13.3, "DD-PBE0": -13.7, "HISS": -15.9, "HSE06, relaxed": -13.2}, "range_in_decades": 3.6}, "250 °C": {"prefactor_THz": 3.7, "log10_of_the_rate_per_second": {"r²SCAN": -5.3, "HSE06": -6.0, "DD-PBE0": -6.2, "HISS": -7.8, "HSE06, relaxed": -5.9}, "range_in_decades": 2.5}, "400 °C": {"prefactor_THz": 3.5, "log10_of_the_rate_per_second": {"r²SCAN": -1.3, "HSE06": -1.9, "DD-PBE0": -2.1, "HISS": -3.3, "HSE06, relaxed": -1.8}, "range_in_decades": 2.0}}, "notes": ["At the end, relaxing in HSE06 led to another structure, with a move of 0.7 Å, so that has no value."]}], "barriers_of_the_other_hops_that_were_found,_in_r²SCAN_at_the_lower_cutoff_eV": [3.14]}], "note_on_the_runs": "A run of rough relaxations has up to four, with the time of all and the steps of the longest.", "run_times": ["rough r²SCAN relaxations of a search, in our DFT code, 3 runs (170 atoms): 816 to 1,067 s each on 4 vCPUs (AMD EPYC, Intel Xeon).", "rough r²SCAN bands, with their saddles and descents, in our DFT code, 11 runs (170 atoms): 855 to 5,216 s each on 4 vCPUs (AMD EPYC, AMD EPYC 9755, Intel Xeon).", "r²SCAN saddle search and single point, in our DFT code (170 atoms): 367 s on 8 vCPUs (AMD EPYC 9755).", "single points in HSE06, DD-PBE0, HISS, with the search for lower states, in our DFT code, 2 runs (170 atoms): 43 s each on one H100.", "HSE06 saddle search and single point, in our DFT code (170 atoms): 34 s on one H100.", "r²SCAN relaxation and single point, in our DFT code (170 atoms): 299 s on 8 vCPUs (AMD EPYC 9755).", "HSE06 relaxation and single point, in our DFT code (170 atoms): 53 s on one H100.", "the whole cell's rough r²SCAN force constants, by finite differences, in our DFT code, 2 runs (170 atoms): 225 to 231 s each on one H100."]}